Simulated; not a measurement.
{"formula": "Ra3V2S8", "space_group": "R-3m", "property": "orbital make-up of the electronic states", "method": {"name": "r²SCAN+rVV10, with Löwdin's projections of the states", "program": "our DFT code", "known_error": "In our tests on 61 crystals, our DFT code and VASP agreed within 0.05 eV on a centre and 1 point on a share nine times in ten, but another choice of orbitals often changes a share by 10 to 60% of itself, and typically moves a centre by 0.1 eV, or by 0.3 for an early metal's d and 0.7 for a metal's p."}, "notes": ["Our DFT code projects the states on free atoms' orbitals, made orthogonal by Löwdin's method, and our own script averages over energy, so counts and shares are approximate.", "A shell's centre is the mean energy of the middle 80% of its filled states, over all its element's atoms, and its marks are the means around their 10% and 90% points. Its count includes its share of the bonds, so a formally empty shell has one too.", "Energies are from the valence-band top, and states are counted down to −17 eV. A shell may have gaps between its marks, so its centre is a mean and needn't be a level. Weight in a distant band can pull a mark far out, and the centre too.", "The shares of the highest filled and the lowest empty state are means over any states that are degenerate with them. Those within 0.3 eV can differ, since a flatter band nearby can outweigh that state.", "The rest of the states lies in shells that aren't named, such as most elements' outer s, or in no orbital, as between the atoms. Most metals' empty p shells aren't projected on, so their neighbours' counts and shares take in part of that weight.", "The empty d shell of Ra is projected on for the shares, and not for the counts.", "The d shell of Ra is wide enough to take in part of the neighbours' states, so its weight in the filled states can be too high.", "The values leave out spin–orbit coupling.", "The remaining notes are on the crystal's structure and ground state.", "Nearly all the compounds of Ra from which the hull is built are copies of like elements' compounds, so a missing competing phase is likelier than usual.", "The gap in r²SCAN+rVV10 is typically 20 to 30% too narrow, by our tests."], "structure": {"cell": {"a": 6.753, "c": 26.734}, "sites": [["Ra", "3a", 0, 0, 0], ["Ra", "6c", 0, 0, 0.2101], ["V", "6c", 0, 0, 0.4083], ["S", "6c", 0, 0, 0.3286], ["S", "18h", 0.163, 0.837, 0.1039]], "relaxed_in": "r²SCAN+rVV10", "starting_structure": "a guess, made by putting other elements into another crystal's structure, with its cell estimated from like compounds, by learned potentials and a fit to DFT's volumes"}, "values": {"filled_shells": {"V 3d": {"electrons_per_atom": 3.7, "centre_eV": -2.38, "lower_mark_eV": null, "upper_mark_eV": -1.5}, "S 3p": {"electrons_per_atom": 4.9, "centre_eV": -1.88, "lower_mark_eV": -3.3, "upper_mark_eV": -0.4}}, "shares_within_0.3_eV_of_the_valence_band_top_percent": {"S 3p": 94, "Ra 6d": 3, "V 3d": 1, "the rest": 2}, "shares_within_0.3_eV_of_the_conduction_band_bottom_percent": {"V 3d": 69, "S 3p": 19, "Ra 6d": 5, "the rest": 7}, "shares_of_the_highest_filled_state_percent": {"S 3p": 99, "the rest": 1}, "shares_of_the_lowest_empty_state_percent": {"V 3d": 72, "S 3p": 13, "Ra 6d": 7, "the rest": 8}}, "ground_state": {"method": "r²SCAN+rVV10", "program": "our DFT code", "energy_above_hull_meV_per_atom": 0, "magnetic_order": "none"}, "notes_on_the_results": {"notes": ["Part of V 3d lies far down, among the s bands, which pull its lower mark down to −5.6 eV, so that isn't given as a value."]}, "run_times": {"this_property": ["Our DFT code, r²SCAN+rVV10 single point with density of states, 2 runs (13 atoms, 5×5×5 k-mesh, 10×10×10 k-mesh for the density of states): 21 to 49 s each on 16 vCPUs.", "Of these, the runs added for the analysis of the shells (methods run: r²SCAN+rVV10) used 5.6 vCPU-minutes.", "Of these, the runs added for the analysis of the band edges (methods run: r²SCAN+rVV10) used 13 vCPU-minutes.", "A calculation may also rest on runs that weren't added for it."]}}